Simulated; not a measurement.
{"film": "amorphous In–Ga–Zn oxide (In:Ga:Zn = 4:1:1)", "defect": "an added O₂ molecule", "series": "O₂ molecules in amorphous In–Ga–Zn oxide (In:Ga:Zn = 4:1:1), from site to site", "method": "Plane-wave PAW DFT in our DFT code, at the one k-point (¼, ¼, ¼) and at the film's own fixed lattice. r²SCAN found the structures, with the middle of a smooth cutoff at 330 eV in the searches and then at 540 eV. HSE06, DD-PBE0 and HISS are single points at those structures, at 510 eV. DD-PBE0 has 1/ε∞ = 0.257 of exact exchange, by the film's calculated ε∞, and HISS is a double range-separated hybrid. An even number of electrons was relaxed without spin, and then tested for a lower magnetic state in r²SCAN, but not in the hybrids. \"HSE06, relaxed\" is no single point, but has each structure converged again in HSE06. At each charge DFT relaxed starting structures about the site. Where a first round of those gave a form of the wanted sort, with an even number of electrons, a learned potential proposed more. The lowest form of that sort was taken, which needn't be the lowest in the cell. Where hops were searched, it then settled, step by step, into any lower minimum that it reaches with its charge kept, either over less than 0.2 eV or, if that minimum is no hop away, by a way no higher than its lowest hop. The film wasn't annealed about it. The two added O stay bonded: as a molecule at 0, a superoxide at −1 and a peroxide at −2. Unlike other even forms, the molecule was relaxed with spin, as a triplet, and has to keep at least 1.4 of its spin of 2 on its own atoms. Two separate added O may lie lower, and so may the charge −4, as two oxide ions. The first starts lay within about 3.5 Å of the chosen O, and were followed wherever they relaxed to. No dispersion correction was added, which would lower a molecule's energy in the film. Its turning and rattling are treated as harmonic vibrations, which is crude in a wide void. A hop moves the defect by over 1.5 Å, or changes which anions are bonded to each other. It keeps its charge all the way, and in r²SCAN has a barrier back of at least 0.15 eV. Ways on which the charge leaves for a band weren't aimed at, and don't count. A hop may only cross the void that it's in, and leaving that can take several times as much, so the lowest doesn't show how mobile it is. It starts beside its cell's widest void, so the barriers to leaving that are probably higher than those between narrower places. Only the triplet's moves to other voids were aimed at, and at most sites only to those in which the molecule has at least 1.6 of its spin. That shuts out narrow voids, and any where it shares its spin with the film's O. A way counts if it keeps 1.4 at every minimum, though it may have less at a saddle. Splitting, or bonding to the film's O as a singlet, may be easier. A hop's barrier is r²SCAN's highest saddle over the start, with no zero-point energy or correction for images. Where it has several, those within 0.1 eV of that one were tested too, and some lower ones, as where its prefactor is large. Its rate adds the waiting time over any of them that lengthens the wait by a quarter or more in some method. An untested one may still be the slowest. A rate is along that one way, and counts no time in any minimum but the start. A hop's end may fall further. A single hop may be undone, so these aren't the activation energies of diffusion. Climbing-image nudged elastic bands (NEBs) ran towards the likeliest neighbouring minima. A saddle was sought at each hump, and any that converged was relaxed down both sides, until saddles, or NEBs with no hump, joined the two ends, or a few rounds had run. The lowest hops found are given, with each sort of end in turn. Rates are from harmonic transition-state theory with quantum modes and no thermal expansion, times Skodje and Truhlar's tunnelling factor for a parabolic barrier. A prefactor is one saddle's rate divided by exp(−barrier/kT), so it includes the zero-point energy, which the barrier leaves out. Every method's rate has r²SCAN's prefactor, in which any other mode within 15 cm⁻¹ of zero counts as 15. The modes are the whole cell's, at the lower cutoff. Structures and charges are r²SCAN's. A way that was still unjoined after a few rounds of NEBs was dropped, unless those put it under every joined hop, in which case more were run. In, Ga and Zn count as bonded to O, F or N within 2.65, 2.35 and 2.5 Å, and to Cl within 0.35 more. Two anions are bonded within 2.1 Å, or 2.3 with Cl. A metal's count of O leaves out an added O₂. Its bond to O is broken or made if it passes that length by 0.15 Å on both sides.", "film's_making": "The film is modelled by 7 cubic, periodic and stoichiometric cells of 174 atoms, with no surface and no hydrogen of their own. A learned potential cooled each from a melt, at 10 K/ps from 1,900 to 700 K, at no pressure. 1 more of this film's cells was dropped for beginning to crystallise. r²SCAN relaxed the cells to zero pressure, though a cube keeps a shear stress of about 1 GPa, and aged them: it put a vacancy (neutral, and +2) or a proton at each O, or a hydride beside each metal atom, relaxed, undid that and relaxed again, and kept any form that was over 0.04 eV lower with no O–O or metal–metal bond. A wider search can still find lower ones. A sputtered or ALD film isn't made so, and its structure may differ.", "known_errors": "At 14 sites of seven such defects in two compositions, r²SCAN's search was repeated with about twice the starts and paths. Two, of F and Cl in an O's place, found lower starts and hadn't ended. Of the others' 14 lowest barriers, eight stayed within 0.05 eV, and six fell, by 3 to 23%, so a lower hop is often missed. Converged again in cells four times as large, in r²SCAN at the lower cutoff, 13 barriers moved by 0.06 eV (root mean square; 4% of their mean), and one of them by about 20%. Another, which moves 26 atoms, didn't converge there. At the same structures, 94 r²SCAN barriers, none of them O₂'s, differed in VASP by 0.05 eV (root mean square; 4% of their mean), and the oxide ion's by 9%. Against the RPA at the same structures, 131 barriers of F, Cl, N₂ and the oxide ion differed by 8% in r²SCAN, 4% in HSE06, 5% in DD-PBE0 and 14% in HISS (root mean squares, over their mean of 1.3 eV). These defects' prefactors weren't tested, and nor was the harmonic approximation.", "lab_check": "We know of no measured barrier or rate that is surely this defect's, so these values are unchecked.", "cell": {"atoms": "In48 Ga12 Zn12 O102", "side_Å": 13.17, "film's_density_g/cm³": 6.37}, "site": "cell 6, site 121, an O that was chosen beside its cell's widest void", "charges": [{"charge": "0", "start": {"it_is": "a triplet O₂ molecule", "bonds": ["O–O at 1.218 Å"], "its_anions": [{"atom": "O", "its_metals_(and_how_many_O_each_has)": "none", "Bader_charge_e": -0.08, "spin": 0.89}, {"atom": "O", "its_metals_(and_how_many_O_each_has)": "In at 2.59 Å (4 O)", "Bader_charge_e": -0.09, "spin": 0.85}]}, "other_charges'_lowest_forms,_with_electrons_at_the_conduction_edge": {"−1": {"away_Å": 0.3, "over_this_start,_with_that_move_but_no_barrier_eV": {"r²SCAN": -0.49, "HSE06": -0.75, "DD-PBE0": -1.09, "HISS": -1.26, "HSE06, relaxed": -0.78}}, "−2": {"away_Å": 0.5, "over_this_start,_with_that_move_but_no_barrier_eV": {"r²SCAN": -0.52, "HSE06": -0.87, "DD-PBE0": -1.54, "HISS": -1.83, "HSE06, relaxed": -1.01}}}, "search": "12 relaxations at neighbouring places, 9 NEBs and 5 saddles, some of which may be the same", "hops": [{"hop": "O₂ moves to another place", "its_move_Å": 4.92, "saddles_on_the_way": 1, "film's_change": {"furthest_move": "O by 5.52 Å", "move_over_0.5_Å": "7 O and 2 In", "bonds_broken": "3 In–O and 1 Ga–O", "bonds_made": "2 In–O and 1 Ga–O"}, "saddle": {"its_unstable_mode_moves_most": "O", "bonds": ["O–O at 1.231 Å"], "its_anions": [{"atom": "O", "its_metals_(and_how_many_O_each_has)": "none", "Bader_charge_e": -0.04, "spin": 0.94}, {"atom": "O", "its_metals_(and_how_many_O_each_has)": "In at 2.62 Å (6 O)", "Bader_charge_e": -0.18, "spin": 0.76}], "atoms_within_3.5_Å_of_the_moving_O_xyz": "O 0.00 0.00 0.00; O 0.10 -1.15 -0.43; O -2.08 -0.48 0.64; O 2.07 -0.99 1.10; O 1.18 1.88 -1.32; Ga 0.37 0.78 -2.51; Ga 2.60 -0.43 -0.59; O -1.42 0.48 -2.39; In 0.50 -2.05 2.08; O 1.78 -0.51 -2.34; In -2.84 0.80 -0.81; O -1.28 2.85 0.72; In -2.16 -2.45 -0.18; In 0.73 3.24 0.21; O 1.75 2.17 1.91; O 0.44 -0.44 3.38", "imaginary_wavenumber_cm⁻¹": 78}, "end": {"it_is": "a triplet O₂ molecule", "bonds": ["O–O at 1.204 Å"], "its_anions": [{"atom": "O", "its_metals_(and_how_many_O_each_has)": "none", "Bader_charge_e": -0.06, "spin": 0.91}, {"atom": "O", "its_metals_(and_how_many_O_each_has)": "none", "Bader_charge_e": -0.09, "spin": 0.89}]}, "end_over_the_start_eV": {"r²SCAN": 1.41, "HSE06": 1.19, "DD-PBE0": 1.17, "HISS": 0.98, "HSE06, relaxed": 1.21}, "barrier_eV": {"r²SCAN": 1.73, "HSE06": 1.58, "DD-PBE0": 1.57, "HISS": 1.44, "HSE06, relaxed": 1.62}, "barrier's_range_across_methods": {"eV": 0.29, "percent_of_their_mean": 18}, "zero-point_change_eV": 0.07, "rates": {"100 °C": {"prefactor_THz": 0.68, "log10_of_the_rate_per_second": {"r²SCAN": -11.5, "HSE06": -9.6, "DD-PBE0": -9.4, "HISS": -7.6, "HSE06, relaxed": -10.0}, "range_in_decades": 3.9}, "250 °C": {"prefactor_THz": 0.94, "log10_of_the_rate_per_second": {"r²SCAN": -4.7, "HSE06": -3.3, "DD-PBE0": -3.2, "HISS": -1.9, "HSE06, relaxed": -3.6}, "range_in_decades": 2.8}, "400 °C": {"prefactor_THz": 1.1, "log10_of_the_rate_per_second": {"r²SCAN": -0.9, "HSE06": 0.2, "DD-PBE0": 0.2, "HISS": 1.3, "HSE06, relaxed": -0.1}, "range_in_decades": 2.2}}}], "notes": ["In r²SCAN, HSE06, DD-PBE0, HISS and relaxed HSE06, another charge's lowest form lies under the top of every hop that was found, so it may sooner change its charge in a film that has free electrons. Doing so in place may take more."]}], "note_on_the_runs": "A run of rough relaxations has up to four, with the time of all and the steps of the longest.", "run_times": ["rough r²SCAN relaxations of a search, in our DFT code, 3 runs (176 atoms): 2,181 to 3,563 s each on 8 vCPUs (Intel Xeon).", "rough r²SCAN bands, with their saddles and descents, in our DFT code, 9 runs (176 atoms): 442 to 9,796 s each on 8 vCPUs (AMD EPYC, Intel Xeon).", "r²SCAN saddle search and single point, in our DFT code (176 atoms): 677 s on 16 vCPUs (AMD EPYC).", "single points in HSE06, DD-PBE0, HISS, with the search for lower states, in our DFT code, 2 runs (176 atoms): 156 to 347 s each on one H100.", "HSE06 saddle search and single point, in our DFT code (176 atoms): 149 s on one H100.", "r²SCAN relaxation and single point, in our DFT code (176 atoms): 278 s on 16 vCPUs (AMD EPYC).", "HSE06 relaxation and single point, in our DFT code (176 atoms): 69 s on one H100.", "the whole cell's rough r²SCAN force constants, by finite differences, in our DFT code, 2 runs (176 atoms): 381 to 407 s each on one H100."]}